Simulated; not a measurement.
{"property": "ideal shear strength", "host": "CeO2", "host_structure": "fluorite-type", "load": "shear on (0 0 1) along [1 0 0]", "series": ["Ideal strengths of fluorite-type CeO2", "The ideal strength of fluorite-type crystals in shear on (0 0 1) along [1 0 0]"], "definition": "The crystal's (0 0 1) planes, whose normal is z, are sheared evenly towards [1 0 0], which is x, with its atoms and the other five stresses relaxed. The ideal strength is the first peak of the true stress against the engineering strain, along a path that keeps the cell's periodicity and the symmetry that the load leaves. It is an upper bound for a crystal with no defects, and real ones usually fail far below it.", "method": "r²SCAN, PBEsol and RPBE each relaxed the crystal and followed its own path, in VASP 6.6.1 (a patched build), in a cell of 3 atoms with 512 k-points and Gaussian smearing of 0.07 eV. All values are from plane waves to 600 eV and the PAW datasets Ce_GW and O_GW_new. Stresses were corrected for the basis's Pulay stress. An optimiser of ours relaxed whatever the load's symmetry leaves free, until what was left should change the stress by about 1% or 0.02 GPa, though a point, even the peak, can be some 6% high where the crystal is about to give way. The highest point was then nudged, within that symmetry, and relaxed again more tightly. A fall of under 2% or 0.03 GPa isn't counted as a peak. The peak is the highest calculated point, so its strain can be off by half a step, and its stress can be about 2% low. HSE06 is a single point at r²SCAN's peak, on 125 k-points. Its stress is the slope of its energy along that path, with r²SCAN's change to the finer mesh added, so it only estimates its own peak. The runs had no spin. r²SCAN's path was tested near its highest stress, and further back if it was unstable there. The test took the phonons by finite displacements (Phonopy), at the 8 wavevectors of a supercell of 24 atoms with 24 k-points, and long waves in every direction from the elastic constants under that stress. It misses instabilities at other wavevectors, and any that has healed by that strain. Wavevectors are in the conventional cell's reciprocal vectors. A long wave's stiffness isn't given where a phonon at Γ is imaginary. Gaps are those on the k-mesh. There is no spin–orbit coupling, zero-point motion or temperature.", "known_errors": "On the cases calculated so far, the main method missed its check against published measurements, most of them taken from abstracts or at second hand: a crystal's lowest limit in shear differed from the stress at an indenter's first pop-in by 38% (1.9 GPa) at the median of 22 crystals, and was the higher in 12, and the order was right in 83% of the pairs whose measurements differ by over 30%. In a sample of cases, a finer k-mesh with less smearing moved most peaks by under 1%, but several metals' by up to 7%. Where a curve pauses, the mesh can also decide whether that pause counts as the first peak, and so change the value severalfold. Single points in a second code, our DFT code, on the same structures gave most peak stresses within 2%, and all over 1 GPa within 6%. Where PBEsol's peak was estimated in the same way as HSE06's, as a test, it missed that functional's own by 1% at the median, but by over 10% in a few cases.", "peak_stress_GPa": {"r2SCAN": 16.9, "PBEsol": 17.3, "RPBE": 11.0, "HSE06": 16.7}, "agreement": "The methods span 6.3 GPa, or 41% of their mean size.", "strain_at_the_peak_percent": {"r2SCAN": 42.0, "PBEsol": 42.0, "RPBE": 38.5}, "how_the_path_ends": {"r2SCAN, PBEsol and RPBE": "The stress passes through a smooth peak."}, "earlier_instability": "In r²SCAN the path becomes unstable at about 24.5% strain and 12.9 GPa, which is 76% of its highest stress, by a soft phonon at q = (0, 0, 1). Beyond that the crystal would leave this path. It may fail there, or turn into a less symmetric form that carries more, which wasn't followed.", "peak_stress_over_modulus_under_this_load_r2SCAN": 0.308, "unstrained_crystal": {"space_group": "Fm-3m (225)", "conventional_cell_to_which_the_indices_refer": {"r2SCAN": {"a_ang": 5.44}, "PBEsol": {"a_ang": 5.401}, "RPBE": {"a_ang": 5.509}}, "modulus_under_this_load_from_the_elastic_constants_r2SCAN_GPa": 55, "the_same_from_a_parabola_through_the_path's_first_three_points_r2SCAN_GPa": 55, "structure_r2SCAN": {"cell_ang": [[0.0, 2.72, 2.72], [2.72, 0.0, 2.72], [2.72, 2.72, 0.0]], "atoms_ang": ["Ce 0.000 0.000 0.000", "O 1.360 1.360 1.360", "O 4.080 4.080 4.080"]}}, "path_r2SCAN": {"columns": ["strain_percent", "stress_GPa", "energy_meV_per_atom", "volume_change_percent", "strain_along_z_percent", "the_Ce–O_bond_that_stretches_most_ang", "gap_eV"], "rows": ["0.0 | 0.0 | 0.0 | 0.0 | 0.0 | 2.356 | 2.16", "1.4 | 0.77 | 0.4 | 0.0 | 0.0 | 2.366 | 2.15", "3.5 | 1.92 | 2.8 | 0.1 | 0.0 | 2.382 | 2.14", "7.0 | 3.84 | 11.2 | 0.3 | 0.2 | 2.41 | 2.13", "10.5 | 5.76 | 25.3 | 0.8 | 0.4 | 2.441 | 2.14", "14.0 | 7.67 | 44.9 | 1.4 | 0.7 | 2.474 | 2.15", "17.5 | 9.51 | 69.8 | 2.2 | 1.2 | 2.509 | 2.15", "21.0 | 11.3 | 99.9 | 3.2 | 1.7 | 2.547 | 2.13", "24.5 | 12.9 | 134.8 | 4.3 | 2.4 | 2.587 | 2.1", "28.0 | 14.2 | 174.1 | 5.7 | 3.2 | 2.629 | 2.06", "31.5 | 15.4 | 217.1 | 7.2 | 4.2 | 2.674 | 2.04", "35.0 | 16.2 | 263.1 | 8.9 | 5.2 | 2.721 | 2.04", "38.5 | 16.7 | 311.2 | 10.7 | 6.4 | 2.769 | 2.05", "42.0 | 16.9 | 360.7 | 12.6 | 7.7 | 2.819 | 2.04", "45.5 | 16.8 | 410.5 | 14.7 | 9.0 | 2.87 | 2.03", "49.0 | 16.4 | 460.3 | 16.8 | 10.3 | 2.922 | 2.02"]}, "tests_of_stability_r2SCAN": {"columns": ["strain_percent", "lowest_phonon", "stiffness_of_the_softest_long_wave_GPa"], "rows": ["24.5 | 0.06i THz at q = (0, 0, 1) | 20.2", "28.0 | 1.65i THz at q = (0, 0, 1) | 10.9", "31.5 | 3.01i THz at q = (0, 1, 0) | 1.2", "35.0 | 3.88i THz at q = (0, 1, 0) | -8.6", "38.5 | 4.49i THz at q = (0, 1, 0) | –"]}, "path_PBEsol_strain_percent_and_stress_GPa": "0.0 0.0; 1.4 0.83; 3.5 2.07; 7.0 4.13; 10.5 6.18; 14.0 8.2; 17.5 10.1; 21.0 11.9; 24.5 13.6; 28.0 14.9; 31.5 16.0; 35.0 16.7; 38.5 17.2; 42.0 17.3; 45.5 17.0; 49.0 16.6", "path_RPBE_strain_percent_and_stress_GPa": "0.0 0.0; 1.4 0.56; 3.5 1.41; 7.0 2.8; 10.5 4.18; 14.0 5.51; 17.5 6.77; 21.0 7.92; 24.5 8.93; 28.0 9.76; 31.5 10.4; 35.0 10.8; 38.5 11.0; 42.0 10.9; 45.5 10.7", "at_the_highest_stress_r2SCAN": {"space_group": "C2/m (12)", "stresses_xx_yy_zz_yz_xz_xy_GPa_tension_positive": [0.01, 0.0, 0.0, 0.0, 16.9, 0.0], "bonds_in_the_cell_with_their_lengths_unstrained_and_here_ang": ["4 Ce–O: 2.36 to 2.82", "2 O–O: 2.72 to 3.14", "2 O–O: 2.72 to 2.83", "1 O–O: 2.72 to 2.74", "1 O–O: 2.72 to 2.72", "4 Ce–O: 2.36 to 2.18"], "structure": {"cell_ang": [[1.142, 2.73, 2.928], [3.977, 0.0, 2.928], [2.835, 2.73, 0.0]], "atoms_ang": ["Ce 0.000 0.000 0.000", "O 1.989 1.359 1.464", "O 5.966 4.100 4.392"]}}, "gaps_there_on_HSE06's_mesh_eV": {"HSE06": 3.68, "r2SCAN": 2.19}, "run_times": ["r²SCAN relaxation of the crystal, in VASP (3 atoms): 146 s on 16 vCPUs (AMD EPYC).", "r²SCAN relaxations along the path, in VASP (3 atoms): 888 s on 16 vCPUs (Intel Xeon).", "HSE06 single point at the peak, in VASP (3 atoms): 712 s on 32 vCPUs (AMD EPYC).", "r²SCAN single point at the peak, in VASP (3 atoms): 34 s on 16 vCPUs (Intel Xeon).", "r²SCAN phonons and stiffness of the unstrained crystal, in VASP (24 atoms): 710 s on 32 vCPUs (AMD EPYC).", "r²SCAN phonons and stiffness of the strained crystal, in VASP, 5 runs (24 atoms): 1,339 to 2,245 s each on 32 vCPUs (AMD EPYC).", "PBEsol relaxation of the crystal, in VASP (3 atoms): 25 s on 16 vCPUs (AMD EPYC).", "PBEsol relaxations along the path, in VASP (3 atoms): 316 s on 16 vCPUs (Intel Xeon).", "RPBE relaxation of the crystal, in VASP (3 atoms): 27 s on 16 vCPUs (AMD EPYC).", "RPBE relaxations along the path, in VASP (3 atoms): 446 s on 16 vCPUs (AMD EPYC)."]}